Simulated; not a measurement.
{"material": "F-43m YNiBi(100) on R-3m CuAlO₂(01-12)", "family": "junctions of semiconductors and insulators", "design": {"substrate": "CuAlO2", "film": "YNiBi", "fit": 1}, "method": "One abrupt interface between two stoichiometric slabs in vacuum, at 0 K, with the film strained to the substrate. Indices are on the axes of each space group's standard setting. Each crystal was relaxed beforehand in r²SCAN+rVV10 in VASP. The learned potential PET-MAD ranked its faces and endings, and with D3 chose the arrangement, and but for magnetic metals and some other magnets set the film's thinning and inner displacements and each slab's far face, which DFT holds as they are. r²SCAN+rVV10 in our DFT code (PAW, 480 eV, dipole correction) relaxed up to 6 Å on each side of the interface, and the same atoms of each slab alone, for up to three pairs of endings. The values are those of the pair with the highest work of separation less the cost of its two cuts, which is the potential's less what the bare slabs gain in DFT. Band edges are those of the unstrained bulk crystals in HSE06, plus any spin–orbit shift from r²SCAN in VASP, lined up by the atoms' potentials in each slab's middle, and followed to the interface along any field there.", "check_against_measurements": {"summary": "The valence offsets were compared with published measurements on 103 pairs, whatever face was measured, and the conduction offsets on 40, many of them derived from measured gaps. They were 0.91 and 0.93 eV off (root mean square). Half of the valence offsets were within 0.38 eV, but 19 missed by over 1 eV, and the worst by 3.9 eV. Sorted afterwards, those with a face that is said to be made neutral by a partly filled plane, or with a warning of a field, did no better than predicting no change, and those with a gap of over 6 eV were about 1.2 eV off. The work and the dipole are unchecked. About a fifth of the library was added after this comparison: most of its magnets, ordered alloys and semimetals, every crystal of over 24 atoms, and those with Pr, Nd or a noble gas.", "properties": {"valence offset": {"bar": "missed, with a mean error in a change of 0.92 eV, against a bar of 0.35 and 1.76 for predicting no change", "least_change_taken_as_resolved": "0.95 eV"}, "conduction offset": {"bar": "missed, with a mean error in a change of 0.70 eV, against a bar of 0.35 and 1.42 for predicting no change", "least_change_taken_as_resolved": "0.95 eV"}}}, "known_limit": "Our DFT code often warns that a k-mesh, which is shifted off Γ, lacks the crystal's symmetry. For 107 bulk crystals with that warning, the HSE06 gaps were within 0.1 eV of VASP's. Its effect on the slabs is untested.", "warnings": ["Spin–orbit coupling may close or invert YNiBi's gap, which these edges don't allow for, so they may be out by a few tenths of an eV.", "Nothing tests how far the two crystals would react in time, or whether this interface could be grown. Other faces, endings or oxygen contents can give very different values."], "caution": "Some of these results are doubtful; see the notes after them.", "substrate": {"formula": "CuAlO2", "space_group": "R-3m", "lattice_lengths_A": [2.834, 2.834, 16.945], "face": "(01-12)", "cells_in_the_ending": 1, "outer_planes_before_relaxing": "O, CuAl at 0.5 Å, O at 1.0 Å, O at 2.4 Å", "on_the_relaxed_bare_face": "each element's outermost atom lies at a depth of 0.0 Å for O, 0.5 Å for Cu and 0.6 Å for Al", "hse06_gap_eV": 3.5, "r2scan_rvv10_gap_without_spin_orbit_coupling_eV": 2.24, "spin_orbit_coupling_included": true, "bare_ionisation_energy_eV": 5.93, "bare_electron_affinity_eV": 2.43}, "film": {"formula": "YNiBi", "space_group": "F-43m", "lattice_lengths_A": [6.427, 6.427, 6.427], "face": "(100)", "cells_in_the_ending": 2, "outer_planes_before_relaxing": "Ni, Y₂Bi₂ at 1.6 Å", "on_the_relaxed_bare_face": "each element's outermost atom lies at a depth of 0.0 Å for Ni, 1.0 Å for Bi and 1.2 Å for Y", "note": "The lattice lengths are the unstrained crystal's, and the bare levels the strained film's.", "hse06_gap_eV": 0.22, "r2scan_rvv10_gap_without_spin_orbit_coupling_eV": 0.3, "spin_orbit_coupling_included": true, "bare_ionisation_energy_eV": 3.7, "bare_electron_affinity_eV": 3.48}, "fit": "4 cells of YNiBi(100) on 5 of CuAlO₂(01-12), with [010] along [20-2-1], in 83.3 Å² and 244 atoms; the film is strained by +2.3% and −1.4% in the plane and +0.0% along its normal", "values": {"valence_offset_eV": 2.33, "conduction_offset_eV": -0.95, "work_of_separation_J_per_m2": 0.94, "shortest_distance_across_A": 1.94, "interface_dipole_eV": 0.1, "alignment": "straddling (type I), with the lower conduction edge in YNiBi and the higher valence edge in YNiBi"}, "standard_errors": {}, "definitions": {"valence_offset_eV": "The film's valence edge less the substrate's.", "conduction_offset_eV": "The film's conduction edge less the substrate's.", "work_of_separation_J_per_m2": "The energy to part the interface into two relaxed slabs, with the film still strained.", "shortest_distance_across_A": "The shortest distance between an atom of the substrate and one of the film.", "interface_dipole_eV": "How far joining raises the film's levels against the substrate's, from where a common vacuum level puts them."}, "search": ["the learned potential PET-MAD, with D3's dispersion, relaxed 32 placings, and has a work of separation of 0.96 J/m² for this one", "CuAlO₂ ends, before relaxing and in one cell of its face, in O, CuAl at 0.5 Å, O at 1.0 Å, O at 2.4 Å", "YNiBi(100) is made neutral by a partly filled outer plane, and ends, before relaxing and in 2 cells of its face, in Ni, Y₂Bi₂ at 1.6 Å"], "other_endings": [], "bonding": "shortest distance across 1.94 Å (Ni–O, the film's atom first); contacts within 1.17 times their covalent radii and 0.7 Å of both atoms' shortest: Ni–O 1.2 per nm² at 1.94 Å, Ni–Cu 2.4 per nm² at 2.41–2.44 Å, Y–O 2.4 per nm² at 2.47–2.48 Å, Ni–Al 2.4 per nm² at 2.56–2.78 Å, Bi–Cu 1.2 per nm² at 2.80 Å, Y–Cu 2.4 per nm² at 3.28–3.50 Å", "structure": {"cell_A": [[2.834, 5.881, 0.0], [-11.337, 5.881, 0.0], [0.0, 0.0, 53.76]], "symbols": "O Cu Al O O Cu Al O O Cu Al O O Cu Al O O Cu Al O O Cu Al O O Cu Al O O Cu Al O O Cu Al O O Cu Al O O Cu Al O O Cu Al O O Cu Al O O Cu Al O O Cu Al O O Cu Al O O Cu Al O O Cu Al O O Cu Al O O Cu Al O O Cu Al O O Cu Al O O Cu Al O O Cu Al O O Cu Al O O Cu Al O O Cu Al O O Cu Al O O Cu Al O O Cu Al O O Cu Al O O Cu Al O O Cu Al O O Cu Al O O Cu Al O O Cu Al O O Cu Al O O Cu Al O O Cu Al O O Cu Al O Ni Y Bi Y Bi Ni Ni Y Bi Y Bi Ni Ni Y Bi Y Bi Ni Ni Y Bi Y Bi Ni Ni Y Bi Y Bi Ni Ni Y Bi Y Bi Ni Ni Y Bi Y Bi Ni Ni Y Bi Y Bi Ni Ni Y Bi Y Bi Ni Ni Y Bi Y Bi Ni Ni Y Bi Y Bi Ni Ni Y Bi Y Bi Ni Ni Y Bi Y Bi Ni Ni Y Bi Y Bi Ni", "substrate_atoms": 160, "positions_from_the_learned_potential_A": [[-7.09, 8.7, 6.56], [-7.09, 6.91, 7.05], [-8.5, 9.67, 7.12], [-7.09, 10.97, 7.47], [-8.5, 9.42, 8.96], [-8.5, 7.63, 9.43], [-7.09, 10.59, 9.4], [-8.5, 11.73, 9.91], [-7.09, 10.14, 11.25], [-7.09, 8.35, 11.76], [-8.5, 11.29, 11.76], [-7.09, 6.56, 12.28], [-8.5, 10.82, 13.6], [-8.5, 9.03, 14.12], [-7.09, 6.09, 14.12], [-8.5, 7.24, 14.64], [-9.92, 5.62, 15.96], [-7.09, 9.71, 16.48], [-8.5, 6.77, 16.48], [-7.09, 7.92, 17.0], [-8.5, 6.3, 18.32], [-8.5, 10.4, 18.84], [-7.09, 7.45, 18.84], [-8.5, 8.6, 19.37], [-7.09, 6.99, 20.73], [-9.91, 5.21, 21.17], [-8.49, 8.16, 21.2], [-7.08, 9.3, 21.7], [-8.51, 7.82, 23.16], [-8.4, 6.02, 23.55], [-7.08, 9.09, 23.57], [-8.54, 10.1, 24.12], [-4.25, 8.7, 6.56], [-4.25, 6.91, 7.05], [-5.67, 9.67, 7.12], [-7.09, 5.09, 7.47], [-5.67, 9.42, 8.96], [-5.67, 7.63, 9.43], [-7.09, 4.71, 9.4], [-8.5, 5.85, 9.91], [-7.09, 4.25, 11.25], [-4.25, 8.35, 11.76], [-8.5, 5.41, 11.76], [-4.25, 6.56, 12.28], [-8.5, 4.94, 13.6], [-5.67, 9.03, 14.12], [-4.25, 6.09, 14.12], [-5.67, 7.24, 14.64], [-7.09, 5.62, 15.96], [-7.09, 3.83, 16.48], [-5.67, 6.77, 16.48], [-4.25, 7.92, 17.0], [-5.67, 6.3, 18.32], [-8.5, 4.51, 18.84], [-4.25, 7.45, 18.84], [-5.67, 8.6, 19.38], [-4.26, 6.98, 20.71], [-7.08, 5.19, 21.18], [-5.68, 8.13, 21.21], [-4.22, 9.28, 21.67], [-5.67, 7.71, 23.2], [-5.69, 5.83, 24.08], [-4.26, 8.94, 23.47], [-5.6, 10.12, 23.84], [-4.25, 2.82, 6.56], [-1.42, 6.91, 7.05], [-5.67, 3.79, 7.12], [-4.25, 5.09, 7.47], [-5.67, 3.54, 8.96], [-2.83, 7.63, 9.43], [-4.25, 4.71, 9.4], [-5.67, 5.85, 9.91], [-4.25, 4.25, 11.25], [-4.25, 2.47, 11.76], [-5.67, 5.41, 11.76], [-1.42, 6.56, 12.28], [-5.67, 4.94, 13.6], [-5.67, 3.15, 14.12], [-1.42, 6.09, 14.12], [-2.83, 7.24, 14.64], [-4.25, 5.62, 15.96], [-4.25, 3.83, 16.48], [-2.83, 6.77, 16.48], [-1.42, 7.92, 17.0], [-2.83, 6.3, 18.32], [-5.67, 4.51, 18.84], [-1.42, 7.45, 18.84], [-2.83, 8.6, 19.37], [-1.41, 7.01, 20.7], [-4.27, 5.21, 21.23], [-2.84, 8.11, 21.2], [-4.28, 3.43, 21.77], [-2.83, 7.64, 23.08], [-2.87, 5.85, 23.68], [-4.27, 2.98, 23.59], [-5.71, 3.81, 24.39], [-9.92, 8.7, 6.56], [-9.92, 6.91, 7.05], [-0.0, 3.79, 7.12], [1.42, 5.09, 7.47], [-0.0, 3.54, 8.96], [0.0, 1.75, 9.43], [1.42, 4.71, 9.4], [-0.0, 5.85, 9.91], [1.42, 4.25, 11.25], [-9.92, 8.35, 11.76], [0.0, 5.41, 11.76], [-9.92, 6.56, 12.28], [0.0, 4.94, 13.6], [-0.0, 3.15, 14.12], [-9.92, 6.09, 14.12], [-0.0, 1.36, 14.64], [1.42, 5.62, 15.96], [1.42, 3.83, 16.48], [0.0, 0.89, 16.48], [-9.92, 7.92, 17.0], [-0.0, 0.42, 18.32], [-0.0, 4.51, 18.84], [-9.92, 7.45, 18.84], [0.0, 2.73, 19.36], [-9.91, 7.0, 20.72], [1.42, 5.22, 21.16], [0.01, 2.27, 21.18], [1.42, 3.44, 21.67], [-0.01, 1.89, 23.11], [-0.02, 0.08, 23.54], [1.43, 3.13, 23.51], [-0.03, 4.17, 23.9], [-1.42, 2.82, 6.56], [-1.42, 1.03, 7.05], [-2.83, 3.79, 7.12], [-1.42, 5.09, 7.47], [-2.84, 3.54, 8.96], [-2.83, 1.75, 9.43], [-1.42, 4.71, 9.4], [-2.83, 5.85, 9.91], [-1.42, 4.25, 11.25], [-1.42, 2.47, 11.76], [-2.83, 5.41, 11.76], [1.42, 6.56, 12.28], [-2.83, 4.94, 13.6], [-2.83, 3.15, 14.12], [1.42, 6.09, 14.12], [0.0, 7.24, 14.64], [-1.42, 5.62, 15.96], [-1.42, 3.83, 16.48], [0.0, 6.77, 16.48], [-1.42, 2.04, 17.0], [-0.0, 6.3, 18.32], [-2.83, 4.51, 18.84], [-1.42, 1.57, 18.84], [-2.84, 2.73, 19.36], [-1.42, 1.13, 20.7], [-1.42, 5.23, 21.15], [-2.85, 2.29, 21.17], [-1.43, 3.45, 21.64], [-2.82, 1.89, 23.06], [0.02, 5.96, 23.38], [-1.43, 3.1, 23.43], [-2.81, 4.02, 24.27], [-8.5, 9.37, 47.2], [-7.79, 7.16, 46.0], [0.65, 2.74, 46.13], [2.12, 5.71, 46.0], [-0.65, 7.2, 46.13], [-9.92, 6.43, 44.44], [0.0, 4.97, 44.44], [-6.37, 10.11, 42.88], [2.13, 5.7, 42.83], [0.71, 2.76, 42.88], [-2.12, 4.23, 42.83], [-8.5, 9.37, 41.25], [-1.41, 2.02, 41.25], [-7.79, 7.17, 39.65], [0.71, 2.76, 39.64], [2.13, 5.7, 39.65], [-0.7, 7.17, 39.64], [-9.91, 6.43, 38.03], [0.01, 4.96, 38.03], [-6.37, 10.11, 36.44], [2.13, 5.7, 36.43], [0.72, 2.76, 36.44], [-2.12, 4.23, 36.43], [-8.5, 9.37, 34.82], [-1.41, 2.02, 34.82], [-7.79, 7.17, 33.23], [0.71, 2.76, 33.21], [2.13, 5.7, 33.23], [-0.7, 7.17, 33.21], [-9.91, 6.43, 31.6], [0.01, 4.96, 31.6], [-6.37, 10.09, 30.05], [2.13, 5.68, 29.97], [0.68, 2.74, 30.03], [-2.13, 4.25, 29.96], [-8.49, 9.33, 28.42], [-1.43, 2.01, 28.34], [-2.29, 4.22, 26.66], [0.69, 2.72, 26.85], [2.24, 5.63, 26.7], [-0.71, 7.15, 26.81], [-0.05, 5.01, 25.63], [-2.83, 6.43, 47.2], [-2.12, 4.22, 46.0], [-5.02, 5.68, 46.13], [-3.54, 8.65, 46.0], [-6.32, 10.14, 46.13], [-4.25, 3.49, 44.44], [-5.66, 7.91, 44.44], [-0.71, 7.17, 42.88], [-3.54, 8.64, 42.83], [-4.96, 5.7, 42.88], [-7.79, 7.17, 42.83], [-2.83, 6.43, 41.25], [-7.08, 4.96, 41.25], [-2.12, 4.23, 39.65], [-4.95, 5.7, 39.64], [-3.54, 8.64, 39.65], [-6.37, 10.11, 39.64], [-4.25, 3.49, 38.03], [-5.66, 7.9, 38.03], [-0.7, 7.17, 36.44], [-3.54, 8.64, 36.43], [-4.95, 5.7, 36.44], [-7.79, 7.17, 36.43], [-2.83, 6.43, 34.82], [-7.08, 4.96, 34.82], [-2.12, 4.23, 33.23], [-4.95, 5.7, 33.21], [-3.54, 8.64, 33.23], [-6.37, 10.11, 33.21], [-4.25, 3.49, 31.6], [-5.66, 7.9, 31.6], [-0.69, 7.18, 30.03], [-3.51, 8.66, 29.99], [-4.94, 5.72, 30.05], [-7.8, 7.16, 30.01], [-2.81, 6.53, 28.41], [-7.06, 4.96, 28.42], [-7.89, 7.09, 26.8], [-4.93, 5.85, 26.91], [-3.41, 8.82, 26.67], [-6.36, 10.01, 26.89], [-5.79, 7.84, 25.42]], "relaxed_positions_A": [[-7.09, 8.7, 6.56], [-7.09, 6.91, 7.05], [-8.5, 9.67, 7.12], [-7.09, 10.97, 7.47], [-8.5, 9.42, 8.96], [-8.5, 7.63, 9.43], [-7.09, 10.59, 9.4], [-8.5, 11.73, 9.91], [-7.09, 10.14, 11.25], [-7.09, 8.35, 11.76], [-8.5, 11.29, 11.76], [-7.09, 6.56, 12.28], [-8.5, 10.82, 13.6], [-8.5, 9.03, 14.12], [-7.09, 6.09, 14.12], [-8.5, 7.24, 14.64], [-9.92, 5.62, 15.96], [-7.09, 9.71, 16.48], [-8.5, 6.77, 16.48], [-7.09, 7.92, 17.0], [-8.5, 6.3, 18.32], [-8.5, 10.4, 18.84], [-7.09, 7.45, 18.84], [-8.5, 8.61, 19.35], [-7.09, 6.98, 20.69], [-9.92, 5.19, 21.18], [-8.49, 8.14, 21.21], [-7.09, 9.29, 21.69], [-8.52, 7.75, 23.12], [-8.42, 5.95, 23.55], [-7.07, 8.99, 23.59], [-8.54, 10.04, 24.07], [-4.25, 8.7, 6.56], [-4.25, 6.91, 7.05], [-5.67, 9.67, 7.12], [-7.09, 5.09, 7.47], [-5.67, 9.42, 8.96], [-5.67, 7.63, 9.43], [-7.09, 4.71, 9.4], [-8.5, 5.85, 9.91], [-7.09, 4.25, 11.25], [-4.25, 8.35, 11.76], [-8.5, 5.41, 11.76], [-4.25, 6.56, 12.28], [-8.5, 4.94, 13.6], [-5.67, 9.03, 14.12], [-4.25, 6.09, 14.12], [-5.67, 7.24, 14.64], [-7.09, 5.62, 15.96], [-7.09, 3.83, 16.48], [-5.67, 6.77, 16.48], [-4.25, 7.92, 17.0], [-5.67, 6.3, 18.32], [-8.5, 4.51, 18.84], [-4.25, 7.45, 18.84], [-5.67, 8.6, 19.36], [-4.25, 6.97, 20.68], [-7.08, 5.19, 21.17], [-5.67, 8.12, 21.22], [-4.21, 9.28, 21.66], [-5.65, 7.67, 23.06], [-5.7, 5.95, 24.18], [-4.26, 8.89, 23.46], [-5.6, 10.04, 23.86], [-4.25, 2.82, 6.56], [-1.42, 6.91, 7.05], [-5.67, 3.79, 7.12], [-4.25, 5.09, 7.47], [-5.67, 3.54, 8.96], [-2.83, 7.63, 9.43], [-4.25, 4.71, 9.4], [-5.67, 5.85, 9.91], [-4.25, 4.25, 11.25], [-4.25, 2.47, 11.76], [-5.67, 5.41, 11.76], [-1.42, 6.56, 12.28], [-5.67, 4.94, 13.6], [-5.67, 3.15, 14.12], [-1.42, 6.09, 14.12], [-2.83, 7.24, 14.64], [-4.25, 5.62, 15.96], [-4.25, 3.83, 16.48], [-2.83, 6.77, 16.48], [-1.42, 7.92, 17.0], [-2.83, 6.3, 18.32], [-5.67, 4.51, 18.84], [-1.42, 7.45, 18.84], [-2.83, 8.61, 19.35], [-1.41, 7.01, 20.68], [-4.26, 5.21, 21.22], [-2.83, 8.12, 21.2], [-4.27, 3.44, 21.76], [-2.81, 7.62, 23.06], [-2.82, 5.84, 23.65], [-4.26, 2.99, 23.6], [-5.71, 3.82, 24.36], [-9.92, 8.7, 6.56], [-9.92, 6.91, 7.05], [-0.0, 3.79, 7.12], [1.42, 5.09, 7.47], [-0.0, 3.54, 8.96], [0.0, 1.75, 9.43], [1.42, 4.71, 9.4], [-0.0, 5.85, 9.91], [1.42, 4.25, 11.25], [-9.92, 8.35, 11.76], [0.0, 5.41, 11.76], [-9.92, 6.56, 12.28], [0.0, 4.94, 13.6], [0.0, 3.15, 14.12], [-9.92, 6.09, 14.12], [0.0, 1.36, 14.64], [1.42, 5.62, 15.96], [1.42, 3.83, 16.48], [0.0, 0.89, 16.48], [-9.92, 7.92, 17.0], [0.0, 0.42, 18.32], [0.0, 4.51, 18.84], [-9.92, 7.45, 18.84], [0.0, 2.73, 19.34], [-9.92, 6.98, 20.69], [1.41, 5.21, 21.17], [0.01, 2.26, 21.18], [1.42, 3.42, 21.66], [-0.02, 1.85, 23.09], [-0.03, 0.04, 23.54], [1.43, 3.09, 23.5], [-0.02, 4.15, 23.85], [-1.42, 2.82, 6.56], [-1.42, 1.03, 7.05], [-2.83, 3.79, 7.12], [-1.42, 5.09, 7.47], [-2.84, 3.54, 8.96], [-2.83, 1.75, 9.43], [-1.42, 4.71, 9.4], [-2.83, 5.85, 9.91], [-1.42, 4.25, 11.25], [-1.42, 2.47, 11.76], [-2.83, 5.41, 11.76], [1.42, 6.56, 12.28], [-2.83, 4.94, 13.6], [-2.83, 3.15, 14.12], [1.42, 6.09, 14.12], [0.0, 7.24, 14.64], [-1.42, 5.62, 15.96], [-1.42, 3.83, 16.48], [0.0, 6.77, 16.48], [-1.42, 2.04, 17.0], [0.0, 6.3, 18.32], [-2.83, 4.51, 18.84], [-1.42, 1.57, 18.84], [-2.84, 2.73, 19.35], [-1.42, 1.12, 20.68], [-1.4, 5.23, 21.16], [-2.85, 2.29, 21.18], [-1.43, 3.44, 21.63], [-2.82, 1.88, 23.05], [0.02, 5.95, 23.4], [-1.43, 3.09, 23.42], [-2.79, 4.03, 24.25], [-8.52, 9.41, 47.19], [-7.81, 7.2, 45.99], [0.63, 2.78, 46.11], [2.11, 5.75, 45.99], [-0.67, 7.23, 46.12], [-9.93, 6.47, 44.42], [-0.01, 5.0, 44.42], [-6.39, 10.14, 42.86], [2.11, 5.74, 42.81], [0.7, 2.79, 42.86], [-2.14, 4.27, 42.81], [-8.51, 9.41, 41.23], [-1.43, 2.06, 41.23], [-7.8, 7.2, 39.64], [0.7, 2.79, 39.62], [2.12, 5.73, 39.64], [-0.72, 7.21, 39.62], [-9.93, 6.47, 38.02], [-0.01, 5.0, 38.02], [-6.39, 10.14, 36.42], [2.12, 5.74, 36.41], [0.7, 2.79, 36.42], [-2.14, 4.26, 36.41], [-8.51, 9.41, 34.8], [-1.43, 2.06, 34.8], [-7.8, 7.2, 33.21], [0.7, 2.79, 33.2], [2.12, 5.73, 33.21], [-0.72, 7.21, 33.2], [-9.93, 6.47, 31.59], [-0.01, 5.0, 31.59], [-6.38, 10.13, 30.04], [2.11, 5.71, 29.97], [0.67, 2.78, 30.01], [-2.14, 4.27, 29.94], [-8.52, 9.38, 28.44], [-1.45, 2.03, 28.36], [-2.28, 4.24, 26.66], [0.67, 2.72, 26.82], [2.17, 5.65, 26.75], [-0.73, 7.18, 26.74], [-0.05, 4.97, 25.6], [-2.85, 6.47, 47.19], [-2.14, 4.26, 45.99], [-5.03, 5.72, 46.11], [-3.56, 8.69, 45.99], [-6.34, 10.17, 46.12], [-4.27, 3.53, 44.42], [-5.68, 7.94, 44.42], [-0.72, 7.2, 42.86], [-3.56, 8.68, 42.81], [-4.97, 5.74, 42.86], [-7.81, 7.21, 42.81], [-2.85, 6.47, 41.23], [-7.1, 5.0, 41.23], [-2.14, 4.26, 39.64], [-4.97, 5.74, 39.62], [-3.55, 8.67, 39.64], [-6.39, 10.15, 39.62], [-4.26, 3.53, 38.02], [-5.68, 7.94, 38.02], [-0.72, 7.2, 36.42], [-3.55, 8.68, 36.41], [-4.97, 5.73, 36.42], [-7.8, 7.21, 36.41], [-2.85, 6.47, 34.8], [-7.1, 5.0, 34.8], [-2.14, 4.26, 33.21], [-4.97, 5.74, 33.2], [-3.55, 8.67, 33.21], [-6.39, 10.15, 33.2], [-4.26, 3.53, 31.59], [-5.68, 7.94, 31.59], [-0.71, 7.21, 29.99], [-3.53, 8.69, 29.95], [-4.95, 5.76, 30.03], [-7.82, 7.2, 30.0], [-2.8, 6.54, 28.39], [-7.08, 5.0, 28.42], [-7.93, 7.11, 26.82], [-4.91, 5.91, 26.87], [-3.38, 8.92, 26.64], [-6.42, 10.1, 26.87], [-5.82, 7.95, 25.57]], "largest_force_eV_per_A": 0.075}, "notes_on_the_results": {"warnings": ["The slab of YNiBi carries a field, by which its levels are put 0.14 eV higher at the interface than in its middle. The values are less sure for that.", "YNiBi's bare levels, and so the dipole, are those of its partly filled plane, and may be far from a real surface's. So may the line-up, where the crystals hardly bond.", "The joined cell has next to no gap in r²SCAN, so the offsets depend on how the states there are filled."]}, "run_times": ["structure search with the learned potential PET-MAD and D3 (244 atoms): 470 s on 16 vCPUs (Intel Xeon).", "r²SCAN+rVV10 potentials and edges of a bulk crystal in our DFT code, 2 runs (3 to 4 atoms): 5 to 10 s each on 16 vCPUs (AMD EPYC).", "HSE06 band edges of a bulk crystal in our DFT code, 2 runs (3 to 4 atoms): 6 to 12 s each on 16 vCPUs (AMD EPYC).", "r²SCAN+rVV10 relaxation of a slab in our DFT code, 3 runs (84 to 244 atoms): 283 to 1,969 s each on 16 vCPUs (Intel Xeon).", "r²SCAN+rVV10 single point of a slab in our DFT code, 3 runs (84 to 244 atoms): 134 to 607 s each on 16 vCPUs (Intel Xeon)."]}